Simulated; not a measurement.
{"formula": "KFePt3O8", "space_group": "Cm", "property": "Bader charges", "method": {"name": "r²SCAN, with Bader's analysis of the density", "program": "our DFT code", "known_error": "In our tests on over 100 crystals, our DFT code's and VASP's mean charges of an element differed by 0.01 e in the median, and by about 0.3 e at most, in perchlorates, where our DFT code's match a calculation with all the electrons."}, "notes": ["Sites are numbered by element in the order of the structure's list, and are given only where an element's atoms differ by 0.05 e or more.", "A Bader charge is not an oxidation state: in a salt it's usually smaller, and in an alloy it also counts how the atoms share the space.", "Our own script averages the atoms' charges, and gives any maximum of the density on a bond between two like atoms of a non-metal or metalloid to those atoms.", "The values leave out spin–orbit coupling.", "The remaining notes are on the crystal's structure and ground state.", "r²SCAN can choose the wrong magnetic order, or give one to a crystal that really has none."], "caution": "The crystal's structure or ground state is in some doubt; see the notes after the results.", "values": {"mean_charges_e": {"K": 0.88, "Fe": 1.87, "Pt": 1.62, "O": -0.95}, "charges_of_unlike_sites_e": {"O1": -0.89, "O2": -0.96, "O3": -0.95, "O4": -0.9, "O5": -0.88, "O6": -0.87, "O7": -1.08, "O8": -1.06}, "mean_basin_volumes_Å3": {"K": 18.6, "Fe": 7.8, "Pt": 12.7, "O": 11.6}}, "structure": {"cell": {"a": 13.96, "b": 3.115, "c": 9.652, "beta": 131.58}, "sites": [["K", "2a", 0, 0, 0], ["Fe", "2a", 0.3343, 0, 0.184], ["Pt", "2a", 0.1342, 0, 0.4623], ["Pt", "2a", 0.6581, 0, 0.8142], ["Pt", "2a", 0.8513, 0, 0.5297], ["O", "2a", 0.0402, 0, 0.7406], ["O", "2a", 0.2815, 0, 0.919], ["O", "2a", 0.3498, 0, 0.3992], ["O", "2a", 0.3347, 0, 0.6513], ["O", "2a", 0.6565, 0, 0.3481], ["O", "2a", 0.6092, 0, 0.565], ["O", "2a", 0.7057, 0, 0.0596], ["O", "2a", 0.9475, 0, 0.2572]], "relaxed_in": "r²SCAN", "starting_structure": "a guess, made by putting other elements into another crystal's structure, and relaxing or resizing it with learned potentials"}, "ground_state": {"method": "r²SCAN", "program": "our DFT code", "energy_above_hull_meV_per_atom": 0, "magnetic_order": "antiferromagnetic"}, "notes_on_the_results": {"notes": ["The remaining notes are on the crystal's structure and ground state.", "The crystal's relaxation moved far from the starting structure.", "Without a U, the gap in r²SCAN of a compound with moments on an open d shell can be several times too narrow."]}, "run_times": {"this_property": ["Our DFT code, r²SCAN single point with Bader charges (26 atoms, 140 k-points, spin-polarised): 56 s on 16 vCPUs (AMD EPYC)."]}}